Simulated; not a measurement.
{"material": "I4/mcm W₅Si₃(110) on P3₁21 Te(10-10)", "family": "metals on semiconductors and insulators", "design": {"substrate": "Te", "film": "W5Si3", "fit": 1}, "method": "One abrupt interface between two stoichiometric slabs in vacuum, at 0 K, with the film strained to the substrate. Indices are on the axes of each space group's standard setting. Each crystal was relaxed beforehand in r²SCAN+rVV10 in VASP. The learned potential PET-MAD ranked its faces and endings, and with D3 chose the arrangement, and but for magnetic metals and some other magnets set the film's thinning and inner displacements and each slab's far face, which DFT holds as they are. r²SCAN+rVV10 in our DFT code (PAW, 480 eV, dipole correction) relaxed up to 6 Å on each side of the interface, and the same atoms of each slab alone, for up to three pairs of endings. The values are those of the pair with the highest work of separation less the cost of its two cuts, which is the potential's less what the bare slabs gain in DFT. Band edges are those of the unstrained bulk crystals in HSE06, plus any spin–orbit shift from r²SCAN in VASP, lined up by the atoms' potentials in each slab's middle, and followed to the interface along any field there.", "check_against_measurements": {"summary": "The barriers were compared with published measurements on 249 pairs, whatever face was measured and with a pair's two barriers related by its measured gap, and were 0.45 eV off for electrons and 0.53 for holes (root mean square), with the largest misses on wide gaps. Their differences between two substrates under one metal beat predicting none, though for electrons only narrowly without the gaps of over 5 eV, but those between two metals on one substrate didn't: they were 0.44 eV off against 0.38, though 70% of those measured at 0.2 eV or more had the right sign. The works were compared with those of 62 pairs, mostly from liquid drops on ceramics or glass and then raised by 28% (the median by which the solid metals' calculated surface energies exceed their liquids' measured surface tensions), and were 0.76 J/m² too high on average, most of all on nitrides, SiC and diamond, and their differences were worse than predicting none (1.04 against 0.54 J/m²). The dipole is unchecked. Where two metals' barriers were calculated to differ by 0.65 eV or more, the measured difference was typically a third of that, so a ranking of metals is the calculation's, and may not hold in real contacts. The 25 electron barriers that were calculated at 0.6 eV or less, with 1.5 eV or more for holes, were 0.5 eV too low on average. About a fifth of the library was added after this comparison: most of its magnets, ordered alloys and semimetals, every crystal of over 24 atoms, and those with Pr, Nd or a noble gas. Eleven electron barriers with those metals, seven of them Cr's, were then 0.77 eV off, or 0.43 without Cr on BN, which was 2.2 eV too low. Three more were stopped unfinished.", "properties": {"electron barrier": {"bar": "missed, with an error in a change of substrate of 0.63 eV, against a bar of 0.40 and 1.31 for predicting no change", "least_change_taken_as_resolved": "0.65 eV"}, "hole barrier": {"bar": "missed, with an error in a change of substrate of 0.80 eV, against a bar of 0.40 and 1.71 for predicting no change", "least_change_taken_as_resolved": "0.8 eV"}}, "failed": {"a barrier's change between two metals on one substrate": "an error of 0.44 eV, against a bar of 0.40 and 0.38 for predicting no change", "work of separation": "an error in a change of 1.04 J/m², against a bar of 0.45 and 0.54 for predicting no change"}}, "known_limit": "Against measurements of liquid metals on crystals with a gap, this method's works of separation did worse than predicting no change. They are those of ideal, clean faces, and can be many times the measured ones, above all on diamond, SiC and nitrides.", "warnings": ["Nothing tests how far the two crystals would react in time, or whether this interface could be grown. Other faces, endings or oxygen contents can give very different values."], "caution": "Some of these results are doubtful; see the notes after them.", "substrate": {"formula": "Te", "space_group": "P3_121", "lattice_lengths_A": [4.467, 4.467, 5.95], "face": "(10-10)", "cells_in_the_ending": 1, "outer_planes_before_relaxing": "Te, Te at 1.0 Å, Te at 2.1 Å", "hse06_gap_eV": 0.41, "r2scan_rvv10_gap_without_spin_orbit_coupling_eV": 0.34, "spin_orbit_coupling_included": true, "bare_ionisation_energy_eV": 4.7, "bare_electron_affinity_eV": 4.29}, "film": {"formula": "W5Si3", "space_group": "I4/mcm", "lattice_lengths_A": [9.595, 9.595, 4.925], "face": "(110)", "cells_in_the_ending": 1, "outer_planes_before_relaxing": "W₂Si, W₂ at 1.0 Å, W₂Si₂ at 2.4 Å", "on_the_relaxed_bare_face": "each element's outermost atom lies at a depth of 0.0 Å for Si and 0.3 Å for W", "note": "The lattice lengths are the unstrained crystal's, and the bare levels the strained film's.", "bare_work_function_eV": 4.67}, "fit": "4 cells of W₅Si₃(110) on 5 of Te(10-10), with [1-1-1] along [1-21-3], in 132.9 Å² and 218 atoms; the film is strained by +4.0% and −4.4% in the plane and +0.1% along its normal", "values": {"electron_barrier_eV": 0.37, "hole_barrier_eV": 0.04, "work_of_separation_J_per_m2": 2.42, "shortest_distance_across_A": 2.63, "interface_dipole_eV": 0.01}, "standard_errors": {}, "definitions": {"electron_barrier_eV": "The substrate's conduction edge less the Fermi level.", "hole_barrier_eV": "The Fermi level less the substrate's valence edge.", "work_of_separation_J_per_m2": "The energy to part the interface into two relaxed slabs, with the film still strained.", "shortest_distance_across_A": "The shortest distance between an atom of the substrate and one of the film.", "interface_dipole_eV": "How far joining raises the film's levels against the substrate's, from where a common vacuum level puts them."}, "search": ["the learned potential PET-MAD, with D3's dispersion, relaxed 30 placings of 3 pairs of endings, and has a work of separation of 2.48 J/m² for this one", "Te ends, before relaxing and in one cell of its face, in Te, Te at 1.0 Å, Te at 2.1 Å", "W₅Si₃ ends, before relaxing and in one cell of its face, in W₂Si, W₂ at 1.0 Å, W₂Si₂ at 2.4 Å"], "other_endings": ["in the same DFT with W₅Si₃ ending in Si, W₂Si at 1.0 Å, W₂ at 2.0 Å (the cut goes through a plane of Si₂, and leaves it partly filled, with Si), which ranks 1.15 J/m² behind: electron barrier 0.34 eV, hole barrier 0.07 eV, dipole +0.35 eV and work of separation 1.39 J/m², with a bare work function of 4.98 eV for W₅Si₃ and Si–Te nearest across (its joined cell's furthest atom, of Te, moved 1.71 Å; less sure, for a rearranged joined cell and the start of a reaction or of mixing)", "in the same DFT with W₅Si₃ ending in Si₂, W₂Si at 1.0 Å, W₂ at 2.0 Å, which ranks 1.50 J/m² behind: electron barrier 0.47 eV, hole barrier −0.05 eV, dipole +0.01 eV and work of separation 0.96 J/m², with a bare work function of 4.76 eV for W₅Si₃ and Si–Te nearest across (its joined cell's furthest atom, of Te, moved 2.39 Å; less sure, for charge in r²SCAN's own bands, a negative barrier, a rearranged joined cell and the start of a reaction or of mixing)"], "bonding": "shortest distance across 2.63 Å (Si–Te, the film's atom first); contacts within 1.17 times their covalent radii and 0.7 Å of both atoms' shortest: Si–Te 1.5 per nm² at 2.63–2.64 Å, W–Te 20.3 per nm² at 2.69–3.11 Å", "structure": {"cell_A": [[4.467, 5.95, 0.0], [-13.4, 11.901, 0.0], [0.0, 0.0, 50.4]], "symbols": "Te Te Te Te Te Te Te Te Te Te Te Te Te Te Te Te Te Te Te Te Te Te Te Te Te Te Te Te Te Te Te Te Te Te Te Te Te Te Te Te Te Te Te Te Te Te Te Te Te Te Te Te Te Te Te Te Te Te Te Te Te Te Te Te Te Te Te Te Te Te Te Te Te Te Te Te Te Te Te Te Te Te Te Te Te Te Te Te Te Te Si Si W W Si W W W W Si Si W W Si W W Si Si W W Si W W W W Si Si W W Si W W Si Si W W Si W W W W Si Si W W Si W W Si Si W W Si W W W W Si Si W W Si W W Si Si W W Si W W W W Si Si W W Si W W Si Si W W Si W W W W Si Si W W Si W W Si Si W W Si W W W W Si Si W W Si W W Si Si W W Si W W W W Si Si W W Si W W", "substrate_atoms": 90, "positions_from_the_learned_potential_A": [[-6.18, 11.79, 7.09], [-7.86, 13.8, 8.0], [-10.58, 9.83, 9.12], [-8.36, 11.89, 11.01], [-5.65, 13.88, 12.03], [-8.34, 15.87, 13.05], [-6.11, 11.9, 14.87], [-7.88, 13.88, 15.89], [-10.57, 9.92, 16.92], [-8.34, 11.9, 18.74], [-5.65, 13.88, 19.76], [-8.34, 15.87, 20.79], [-6.11, 11.9, 22.6], [-7.88, 13.88, 23.63], [-10.54, 9.89, 24.57], [-9.11, 13.78, 26.88], [-6.46, 12.9, 28.26], [-8.29, 17.22, 29.33], [-1.72, 5.84, 7.09], [-3.4, 7.85, 8.0], [-1.65, 9.83, 9.12], [-3.89, 5.94, 11.01], [-1.18, 7.93, 12.03], [-3.87, 9.92, 13.05], [-1.64, 5.95, 14.87], [-3.42, 7.93, 15.89], [-1.64, 9.92, 16.92], [-3.87, 5.95, 18.74], [-1.18, 7.93, 19.76], [-3.87, 9.92, 20.79], [-1.64, 5.95, 22.6], [-3.42, 7.93, 23.63], [-1.56, 9.93, 24.67], [-4.21, 5.58, 26.48], [-2.01, 6.66, 28.38], [-4.31, 8.72, 29.47], [-6.18, 5.84, 7.09], [-7.86, 7.85, 8.0], [-6.12, 9.83, 9.12], [-3.89, 11.89, 11.01], [-5.65, 7.93, 12.03], [-8.34, 9.92, 13.05], [-6.11, 5.95, 14.87], [-7.88, 7.93, 15.89], [-6.11, 9.92, 16.92], [-3.87, 11.9, 18.74], [-5.65, 7.93, 19.76], [-8.34, 9.92, 20.79], [-6.11, 5.95, 22.6], [-7.88, 7.93, 23.63], [-6.2, 9.95, 24.66], [-4.08, 11.4, 27.07], [-6.47, 7.05, 27.86], [-8.78, 10.04, 29.35], [-10.65, 11.79, 7.09], [1.07, 1.9, 8.0], [2.82, 3.88, 9.12], [-12.83, 11.89, 11.01], [-10.12, 13.88, 12.03], [0.59, 3.97, 13.05], [-10.57, 11.9, 14.87], [1.05, 1.98, 15.89], [2.83, 3.97, 16.92], [-12.81, 11.9, 18.74], [-10.12, 13.88, 19.76], [0.59, 3.97, 20.79], [-10.57, 11.9, 22.6], [1.05, 1.98, 23.63], [3.23, 4.36, 24.9], [0.22, 0.67, 25.95], [-11.29, 14.57, 28.34], [1.91, 6.3, 29.32], [2.75, 5.84, 7.09], [1.07, 7.85, 8.0], [-1.65, 3.88, 9.12], [0.57, 5.94, 11.01], [-1.18, 1.98, 12.03], [-3.87, 3.97, 13.05], [2.83, 5.95, 14.87], [1.05, 7.93, 15.89], [-1.64, 3.97, 16.92], [0.59, 5.95, 18.74], [-1.18, 1.98, 19.76], [-3.87, 3.97, 20.79], [2.83, 5.95, 22.6], [1.05, 7.93, 23.63], [-1.61, 4.33, 24.92], [-0.11, 6.76, 26.14], [-1.21, 3.58, 28.54], [-0.56, 9.13, 29.01], [-2.09, 7.8, 43.31], [-4.32, 8.54, 43.31], [-8.35, 7.62, 42.19], [-4.76, 10.94, 42.19], [-2.09, 11.51, 42.23], [-2.85, 9.22, 41.25], [-5.79, 7.85, 41.25], [-5.44, 12.63, 39.82], [-3.2, 11.88, 39.82], [-8.03, 8.58, 39.86], [-5.08, 9.98, 39.86], [-5.77, 7.91, 38.5], [-2.87, 9.16, 38.5], [-2.09, 11.51, 37.56], [-4.77, 10.91, 37.47], [-8.34, 7.65, 37.47], [-4.32, 8.53, 36.46], [-2.09, 7.79, 36.46], [-6.1, 6.93, 35.46], [-2.53, 10.17, 35.47], [-4.32, 12.26, 35.41], [-5.11, 9.92, 34.44], [-8.0, 8.66, 34.42], [-3.19, 11.91, 33.16], [-5.43, 12.65, 33.13], [-5.79, 7.87, 33.04], [-2.86, 9.27, 33.08], [-8.01, 8.59, 31.67], [-5.09, 10.04, 31.74], [-4.27, 12.24, 30.72], [-2.43, 10.26, 30.83], [-6.13, 6.87, 30.71], [-6.55, 9.28, 43.31], [-8.79, 10.03, 43.31], [-8.35, 15.06, 42.19], [-9.22, 12.43, 42.19], [-6.55, 13.0, 42.23], [-7.31, 10.71, 41.25], [-10.26, 9.33, 41.25], [-9.9, 14.11, 39.82], [-7.67, 13.37, 39.82], [-8.03, 16.02, 39.86], [-9.54, 11.46, 39.86], [-10.23, 9.4, 38.5], [-7.34, 10.64, 38.5], [-6.55, 13.0, 37.56], [-9.23, 12.4, 37.47], [-8.34, 15.08, 37.47], [-8.79, 10.02, 36.46], [-6.55, 9.28, 36.46], [-6.1, 14.35, 35.46], [-7.0, 11.65, 35.46], [-8.79, 13.74, 35.41], [-9.57, 11.39, 34.42], [-8.0, 16.08, 34.44], [-7.67, 13.35, 33.15], [-9.9, 14.12, 33.16], [-10.24, 9.34, 33.05], [-7.32, 10.71, 33.05], [-7.98, 15.96, 31.73], [-9.56, 11.47, 31.68], [-8.79, 13.74, 30.76], [-6.96, 11.73, 30.74], [-6.09, 14.26, 30.73], [-11.02, 10.77, 43.31], [-8.79, 17.47, 43.31], [0.59, 4.65, 42.19], [-0.29, 2.02, 42.19], [-11.02, 14.49, 42.23], [-11.78, 12.2, 41.25], [3.14, 4.87, 41.25], [-0.97, 3.7, 39.82], [1.27, 2.96, 39.82], [0.91, 5.61, 39.86], [-0.61, 1.05, 39.86], [3.16, 4.93, 38.5], [-11.8, 12.13, 38.5], [-11.02, 14.49, 37.56], [-0.3, 1.99, 37.47], [0.6, 4.67, 37.47], [-8.79, 17.46, 36.46], [-11.02, 10.77, 36.46], [2.83, 3.94, 35.46], [-11.48, 13.13, 35.46], [0.12, 3.31, 35.39], [-0.64, 0.94, 34.37], [0.92, 5.66, 34.43], [1.27, 2.93, 33.13], [-0.98, 3.63, 33.07], [3.13, 4.84, 33.04], [-11.77, 12.17, 33.07], [0.83, 5.59, 31.72], [-0.64, 0.95, 31.61], [0.17, 3.27, 30.71], [-11.43, 13.23, 30.78], [2.86, 3.95, 30.69], [2.38, 6.31, 43.31], [0.15, 7.06, 43.31], [-3.88, 6.14, 42.19], [-0.29, 9.45, 42.19], [-2.09, 4.07, 42.23], [1.62, 7.73, 41.25], [-1.32, 6.36, 41.25], [-5.44, 5.19, 39.82], [-3.2, 4.44, 39.82], [-3.56, 7.09, 39.86], [-0.61, 8.49, 39.86], [-1.3, 6.42, 38.5], [1.6, 7.67, 38.5], [-2.09, 4.07, 37.56], [-0.3, 9.42, 37.47], [-3.87, 6.16, 37.47], [0.15, 7.05, 36.46], [2.38, 6.3, 36.46], [-1.63, 5.42, 35.46], [-2.53, 2.71, 35.46], [-4.31, 4.82, 35.41], [-0.65, 8.42, 34.43], [-3.54, 7.17, 34.41], [-3.2, 4.43, 33.13], [-5.42, 5.22, 33.15], [-1.34, 6.32, 33.06], [1.6, 7.71, 33.06], [-3.51, 7.18, 31.73], [-0.65, 8.46, 31.8], [-4.27, 4.95, 30.81], [-2.64, 2.72, 30.74], [-1.67, 5.35, 30.71]], "relaxed_positions_A": [[-6.18, 11.79, 7.09], [-7.86, 13.8, 8.0], [-10.58, 9.83, 9.12], [-8.36, 11.89, 11.01], [-5.65, 13.88, 12.03], [-8.34, 15.87, 13.05], [-6.11, 11.9, 14.87], [-7.88, 13.88, 15.89], [-10.57, 9.92, 16.92], [-8.34, 11.9, 18.74], [-5.65, 13.88, 19.76], [-8.34, 15.87, 20.79], [-6.11, 11.9, 22.6], [-7.88, 13.88, 23.63], [-10.56, 9.94, 24.56], [-8.97, 13.67, 26.91], [-6.41, 12.9, 28.27], [-8.26, 17.2, 29.3], [-1.72, 5.84, 7.09], [-3.4, 7.85, 8.0], [-1.65, 9.83, 9.12], [-3.89, 5.94, 11.01], [-1.18, 7.93, 12.03], [-3.87, 9.92, 13.05], [-1.64, 5.95, 14.87], [-3.42, 7.93, 15.89], [-1.64, 9.92, 16.92], [-3.87, 5.95, 18.74], [-1.18, 7.93, 19.76], [-3.87, 9.92, 20.79], [-1.64, 5.95, 22.6], [-3.42, 7.93, 23.63], [-1.61, 9.93, 24.63], [-4.19, 5.63, 26.53], [-1.98, 6.73, 28.35], [-4.31, 8.76, 29.39], [-6.18, 5.84, 7.09], [-7.86, 7.85, 8.0], [-6.12, 9.83, 9.12], [-3.89, 11.89, 11.01], [-5.65, 7.93, 12.03], [-8.34, 9.92, 13.05], [-6.11, 5.95, 14.87], [-7.88, 7.93, 15.89], [-6.11, 9.92, 16.92], [-3.87, 11.9, 18.74], [-5.65, 7.93, 19.76], [-8.34, 9.92, 20.79], [-6.11, 5.95, 22.6], [-7.88, 7.93, 23.63], [-6.18, 9.97, 24.65], [-4.1, 11.34, 26.86], [-6.46, 6.91, 27.87], [-8.78, 10.05, 29.33], [-10.65, 11.79, 7.09], [1.07, 1.9, 8.0], [2.82, 3.88, 9.12], [-12.83, 11.89, 11.01], [-10.12, 13.88, 12.03], [0.59, 3.97, 13.05], [-10.57, 11.9, 14.87], [1.05, 1.98, 15.89], [2.83, 3.97, 16.92], [-12.81, 11.9, 18.74], [-10.12, 13.88, 19.76], [0.59, 3.97, 20.79], [-10.57, 11.9, 22.6], [1.05, 1.98, 23.63], [3.15, 4.35, 24.82], [0.35, 0.67, 25.89], [-11.19, 14.55, 28.29], [1.98, 6.3, 29.31], [2.75, 5.84, 7.09], [1.07, 7.85, 8.0], [-1.65, 3.88, 9.12], [0.57, 5.94, 11.01], [-1.18, 1.98, 12.03], [-3.87, 3.97, 13.05], [2.83, 5.95, 14.87], [1.05, 7.93, 15.89], [-1.64, 3.97, 16.92], [0.59, 5.95, 18.74], [-1.18, 1.98, 19.76], [-3.87, 3.97, 20.79], [2.83, 5.95, 22.6], [1.05, 7.93, 23.63], [-1.57, 4.3, 24.82], [0.07, 6.76, 26.05], [-1.21, 3.65, 28.48], [-0.51, 9.18, 28.96], [-2.07, 7.81, 43.28], [-4.3, 8.56, 43.28], [-8.32, 7.64, 42.16], [-4.73, 10.95, 42.16], [-2.06, 11.52, 42.2], [-2.82, 9.24, 41.22], [-5.77, 7.86, 41.22], [-5.42, 12.64, 39.8], [-3.18, 11.9, 39.8], [-8.0, 8.59, 39.83], [-5.06, 9.99, 39.83], [-5.75, 7.92, 38.48], [-2.85, 9.17, 38.48], [-2.06, 11.52, 37.53], [-4.74, 10.93, 37.44], [-8.32, 7.66, 37.44], [-4.3, 8.55, 36.44], [-2.06, 7.81, 36.43], [-6.07, 6.92, 35.43], [-2.51, 10.19, 35.44], [-4.29, 12.28, 35.35], [-5.09, 9.93, 34.38], [-7.96, 8.71, 34.35], [-3.17, 11.95, 33.07], [-5.4, 12.67, 33.06], [-5.77, 7.88, 33.01], [-2.83, 9.31, 33.04], [-7.97, 8.63, 31.63], [-5.04, 10.03, 31.7], [-4.25, 12.27, 30.68], [-2.4, 10.28, 30.75], [-6.1, 6.89, 30.69], [-6.53, 9.3, 43.28], [-8.77, 10.04, 43.28], [-8.32, 15.07, 42.16], [-9.2, 12.44, 42.16], [-6.53, 13.01, 42.2], [-7.29, 10.72, 41.22], [-10.23, 9.35, 41.22], [-9.88, 14.13, 39.8], [-7.65, 13.38, 39.8], [-8.0, 16.03, 39.83], [-9.52, 11.48, 39.83], [-10.21, 9.41, 38.48], [-7.31, 10.66, 38.48], [-6.53, 13.01, 37.53], [-9.21, 12.41, 37.44], [-8.32, 15.1, 37.44], [-8.76, 10.04, 36.44], [-6.53, 9.29, 36.43], [-6.07, 14.35, 35.44], [-6.99, 11.68, 35.44], [-8.78, 13.75, 35.35], [-9.56, 11.36, 34.36], [-7.97, 16.11, 34.38], [-7.66, 13.36, 33.07], [-9.88, 14.09, 33.06], [-10.24, 9.33, 33.01], [-7.28, 10.75, 33.03], [-8.01, 15.98, 31.68], [-9.53, 11.45, 31.66], [-8.78, 13.72, 30.69], [-6.96, 11.74, 30.72], [-6.09, 14.24, 30.71], [-11.0, 10.79, 43.28], [-8.77, 17.48, 43.28], [0.61, 4.66, 42.16], [-0.27, 2.03, 42.16], [-11.0, 14.5, 42.2], [-11.76, 12.21, 41.22], [3.17, 4.88, 41.22], [-0.95, 3.71, 39.8], [1.29, 2.97, 39.8], [0.93, 5.62, 39.83], [-0.59, 1.06, 39.83], [3.19, 4.95, 38.48], [-11.78, 12.15, 38.48], [-11.0, 14.5, 37.53], [-0.28, 2.0, 37.44], [0.62, 4.68, 37.44], [-8.76, 17.47, 36.44], [-11.0, 10.78, 36.43], [2.85, 3.93, 35.45], [-11.46, 13.16, 35.44], [0.15, 3.32, 35.35], [-0.63, 0.92, 34.31], [0.93, 5.69, 34.38], [1.28, 2.94, 33.08], [-0.97, 3.63, 33.04], [3.13, 4.8, 33.03], [-11.75, 12.19, 33.01], [0.84, 5.59, 31.66], [-0.63, 0.95, 31.63], [0.17, 3.28, 30.7], [-11.45, 13.26, 30.72], [2.86, 3.88, 30.67], [2.4, 6.32, 43.28], [0.17, 7.07, 43.28], [-3.86, 6.15, 42.16], [-0.27, 9.47, 42.16], [-2.06, 4.09, 42.2], [1.64, 7.75, 41.22], [-1.3, 6.37, 41.22], [-5.42, 5.2, 39.8], [-3.18, 4.46, 39.8], [-3.54, 7.11, 39.83], [-0.59, 8.5, 39.83], [-1.28, 6.44, 38.48], [1.62, 7.68, 38.48], [-2.06, 4.09, 37.53], [-0.28, 9.44, 37.44], [-3.85, 6.17, 37.44], [0.17, 7.06, 36.44], [2.4, 6.32, 36.43], [-1.61, 5.43, 35.43], [-2.51, 2.74, 35.43], [-4.28, 4.83, 35.36], [-0.62, 8.42, 34.36], [-3.51, 7.22, 34.35], [-3.18, 4.47, 33.08], [-5.4, 5.22, 33.09], [-1.32, 6.3, 33.03], [1.63, 7.73, 33.02], [-3.5, 7.22, 31.7], [-0.63, 8.41, 31.78], [-4.24, 4.99, 30.77], [-2.6, 2.76, 30.68], [-1.63, 5.35, 30.68]], "largest_force_eV_per_A": 0.067}, "notes_on_the_results": {"warnings": ["The joined cell has rearranged, moving an atom of Te in Te by 2.8 Å, and another search could end elsewhere.", "The crystals have begun to react or mix, and the values include that. These atoms have lost at least half of their shortest bonds to their own crystal, and are bonded to the other: 1 Te of Te (from Te to W)."]}, "run_times": ["structure search with the learned potential PET-MAD and D3 (218 atoms): 631 s on 16 vCPUs (AMD EPYC).", "r²SCAN+rVV10 potentials and edges of a bulk crystal in our DFT code (3 atoms): 4 s on 16 vCPUs (AMD EPYC).", "HSE06 band edges of a bulk crystal in our DFT code (3 atoms): 7 s on 16 vCPUs (AMD EPYC).", "r²SCAN+rVV10 relaxation of a slab in our DFT code, 7 runs (90 to 218 atoms): 137 to 2,096 s each on 16 vCPUs (AMD EPYC).", "r²SCAN+rVV10 single point of a slab in our DFT code, 3 runs (218 atoms): 308 to 518 s each on 60 vCPUs (AMD EPYC, Intel Xeon).", "r²SCAN+rVV10 single point of a slab in our DFT code, 4 runs (90 to 128 atoms): 47 to 179 s each on 16 vCPUs (AMD EPYC)."]}